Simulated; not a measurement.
{"formula": "Fr3KHg2F9", "space_group": "P-3m1", "property": "magnetic ground state among collinear orders", "method": {"name": "r²SCAN", "program": "dft", "known_error": "On oxides and halides that come out as metals without a U in our tests, it told rightly whether a magnet has a net moment or is an antiferromagnet in 25 of 44, and gave moments to 32 of 38 that have no magnetic order."}, "notes": ["The moments are spins alone, and a site's is that within a sphere whose radius is about 0.4 of its atom's shortest bond.", "A label such as F1 counts that element's sites, in the structure's order.", "The values with spin–orbit coupling rest on a further run, with no atom moved and the spins started along c. All the others leave it out.", "Nearly all the compounds of Fr from which the hull is built are copies of like elements' compounds, so a missing competing phase is likelier than usual.", "Without a U, r²SCAN can turn an insulating oxide or halide with moments into a metal.", "r²SCAN can give a metal moments that are too large, or that the real one lacks, and can choose the wrong order."], "caution": "Some of these results are doubtful; see the notes after them.", "values": {"magnetic_order": "ferromagnetic", "kind_of_order_is_decided_in_this_method": false, "net_moment_μB_per_formula_unit": 1.0, "magnetisation_T": 0.038, "site_moments_μB": {"Hg": 0.16, "F1": 0.11, "F2": 0.07}, "spin_polarisation_at_fermi_level_percent": -100, "whole_band_gap_of_the_insulating_spin_eV": 3.11, "with_spin_orbit": {"sizes_of_spin_moments_μB": {"Hg": 0.16}, "net_spin_moment_μB_per_formula_unit": 0.97}, "without_it_on_the_same_k_points": {"sizes_of_spin_moments_μB": {"Hg": 0.16}, "net_spin_moment_μB_per_formula_unit": 1.0}, "list_of_orders": [{"order": "spins opposed in all of the Hg–Hg pairs at 6.77 Å", "energy_meV_per_magnetic_atom": -0.2}, {"order": "parallel spins", "energy_meV_per_magnetic_atom": 0}, {"order": "no moments", "energy_meV_per_magnetic_atom": 42}]}, "structure": {"cell": {"a": 6.601, "c": 8.11}, "sites": [["Fr", "1a", 0, 0, 0], ["Fr", "2d", "1/3", "2/3", 0.3447], ["K", "1b", 0, 0, 0.5], ["Hg", "2d", "1/3", "2/3", 0.8453], ["F", "3e", 0.5, 0, 0], ["F", "6i", 0.1764, 0.8236, 0.6896]], "relaxed_in": "r²SCAN", "starting_structure": "a guess, made by putting other elements into another crystal's structure, with its cell estimated from like compounds, by learned potentials and a fit to DFT's volumes"}, "ground_state": {"method": "r²SCAN", "program": "dft", "energy_above_hull_meV_per_atom": 9}, "notes_on_the_results": {"notes": ["By their coarse meshes of k-points, the list's energies can be several meV off.", "The polarisation is averaged over about 0.1 eV, and is negative since it favours the minority spin.", "The magnetic order is undecided, since the lowest states are too close to rank with confidence. One of them has opposed spins and no net moment, and the values are for another. The pairs that F bridges at over 140° are Hg–F–Hg at 4.56 Å (180°).", "This is the lowest state found from 11 collinear starts. The list's distances and energies, per Hg, are from rougher runs with fewer k-points, on the structure relaxed from parallel spins. With the full k-points, and relaxed only where that promised a gain, the best other state lies 0.5 meV per Hg higher.", "The Hg ions lie on a symmetry axis and, by a rough count from the net moment, may have their d level partly filled. Uniform strains that split it led to no clearly lower state, but no run started from a Jahn–Teller distortion that alternates from ion to ion. So r²SCAN could have missed a gap that needs such a distortion, or an order of the orbitals or charges.", "The ground state's Fermi level lies about 0.2 eV below a gap of about 2.7 eV, with 1 hole between them for every 15 atoms. It is a half-metal, with its gap in the majority spin."]}}